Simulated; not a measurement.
{"formula": "LiLuF4", "space_group": "I4_1/a", "property": "the elastic constants, and the bulk, shear and Young's moduli", "method": {"name": "small strains, starting from the crystal as relaxed in BLYP", "program": "our DFT code", "run_in": "BLYP", "as_run": ["Our DFT code strained the relaxed crystal, in BLYP."], "in_general": "The cell is strained slightly along each independent direction, its atoms are relaxed, and the elastic constants are read from the stresses, in the ground state's own method and magnetic order. The moduli are Hill's means for a dense polycrystal at 0 K. They say how a perfect crystal gives at first, and nothing of when it yields or breaks. Our DFT code, VASP or ABINIT gives the forces and stresses, and our own scripts fit the constants to them. Outside our DFT code they also relax the atoms, and they correct VASP's stress for its cutoff."}, "notes": ["Our DFT code strained the relaxed crystal, in BLYP."], "structure": {"origin_choice": 2, "cell": {"a": 5.219, "c": 10.737}, "sites": [["Li", "4a", 0, 0.25, 0.125], ["Lu", "4b", 0, 0.25, 0.625], ["F", "16f", 0.1673, 0.0342, 0.7952]], "relaxed_in": "BLYP", "starting_structure": "a guess, made by putting other elements into another crystal's structure, and relaxing or resizing it with learned potentials"}, "values": {"bulk_modulus_in_GPa": 79, "shear_modulus_in_GPa": 35, "Young's_modulus_in_GPa": 91}, "notes_on_the_results": {"notes": ["Elastic constants in GPa (atoms relaxed under strains of about 1%, x along a and y in the plane of a and b): C₁₁ = 123, C₁₂ = 48.0, C₁₃ = 56.1, C₃₃ = 151, C₄₄ = 37.5, C₆₆ = 26.1, C₁₆ = 9.6.", "A polycrystal, by Hill's mean: bulk modulus 79.1 GPa, shear modulus 34.7 GPa, Young's modulus 90.8 GPa, Poisson's ratio 0.31."]}, "run_times": {"this_calculation": ["Our DFT code, BLYP relaxation in a fixed cell for the elastic constants, 3 runs (12 atoms, 128 k-points): from 9 s (1 step) to 37 s (4 steps) on 4 vCPUs (Intel Xeon), summing to 83 s.", "Our DFT code, BLYP relaxation in a fixed cell for the elastic constants, 2 runs (12 atoms, 128 k-points, 4 steps): 11 to 13 s each on 16 vCPUs (Intel Xeon).", "Together these used 12 vCPU-minutes."]}}